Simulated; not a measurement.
{"material": "amorphous Ge₃₅Si₁₃Sb₁₁Se₂₉.₅Te₁₁.₅", "family": "chalcogenide glasses", "design": {"Ge": 35, "As": 0, "Sb": 11, "Si": 13, "Ga": 0, "chalcogens": {"Se": 72, "Te": 28}}, "nominal_atomic_percent": {"Ge": 35, "Si": 13, "Sb": 11, "Se": 29.52, "Te": 11.48}, "method": "One small cell of this glass, which a learned potential quenched from the melt. r²SCAN-D3 in the DFT code relaxed the atoms without spin, in a cell whose volume the potential had set, and HSE06 was run on the result. A gap lies between a cell's highest filled and lowest empty levels at Γ. The gap without tail states leaves about four orbitals per hundred atoms out of each band. The formation energy is from the elements' crystals, with no correction. The quench is many orders of magnitude faster than any real melt's, and the glass has no hydrogen or pores, so a deposited film may be denser or lighter. This composition may crystallise or unmix when it is really melted. In tests r²SCAN-D3 lowered the potential's resting cells by 20 to 75 meV/atom, so the potential's structures are approximate.", "check_against_measurements": "None of these values has been checked against measurements.", "atoms_in_the_cell": {"Ge": 27, "Sb": 8, "Se": 23, "Si": 10, "Te": 9}, "shows_crystalline_order": false, "formation_energy_ev_per_atom": -0.057, "r2scan_gap_ev": 0.744, "r2scan_gap_without_tail_states_ev": 1.411, "hse06_gap_ev": 1.023, "hse06_gap_without_tail_states_ev": 1.751, "relaxation": {"converged": true, "steps": 20, "energy_change_ev": -2.51, "largest_force_left_ev_per_angstrom": 0.039}, "structure_from_the_learned_potential": {"cubic_cell_side_angstrom": 13.102, "positions_angstrom": {"Ge": [[11.101, 0.282, 4.449], [5.327, 12.068, 11.603], [0.4, 8.516, 11.263], [11.614, 6.112, 8.125], [1.605, 11.08, 4.494], [12.718, 0.019, 8.004], [8.195, 1.813, 10.645], [3.443, 5.591, 3.479], [2.197, 0.412, 3.894], [9.77, 11.932, 12.779], [12.215, 5.005, 11.546], [8.27, 13.037, 1.348], [9.267, 1.415, 3.207], [11.53, 9.726, 10.133], [7.35, 3.725, 1.328], [4.276, 4.953, 9.696], [1.336, 12.902, 11.277], [9.295, 9.767, 11.618], [2.742, 4.952, 7.25], [12.293, 12.143, 10.221], [11.034, 4.429, 6.246], [3.185, 11.662, 7.778], [9.633, 6.326, 2.768], [11.625, 11.613, 1.353], [5.306, 1.829, 8.683], [12.471, 3.897, 3.962], [13.088, 1.484, 3.695]], "Sb": [[9.338, 2.552, 7.335], [8.818, 10.349, 4.922], [0.567, 7.316, 1.96], [11.49, 10.819, 3.945], [3.018, 11.034, 10.454], [4.342, 2.613, 11.045], [7.616, 2.671, 4.947], [1.49, 2.42, 10.746]], "Se": [[5.704, 7.869, 1.802], [9.31, 11.669, 7.165], [6.588, 11.372, 2.014], [6.491, 5.221, 8.703], [0.67, 10.581, 0.819], [6.011, 0.569, 5.08], [4.135, 3.794, 5.31], [7.567, 5.391, 12.607], [3.192, 0.293, 1.661], [5.811, 7.19, 5.458], [11.736, 7.216, 3.688], [0.77, 3.441, 6.849], [7.097, 1.545, 13.008], [12.084, 7.178, 12.907], [6.618, 9.79, 11.668], [4.829, 4.22, 1.437], [10.469, 0.498, 11.155], [4.239, 8.244, 8.444], [7.906, 8.61, 8.312], [12.6, 0.923, 1.277], [0.878, 11.271, 6.961], [9.219, 8.872, 0.843], [11.427, 8.456, 7.421]], "Si": [[6.178, 7.237, 7.724], [3.91, 1.477, 5.316], [9.315, 8.303, 6.509], [10.651, 0.376, 6.78], [3.402, 0.926, 7.543], [1.318, 1.729, 8.243], [7.027, 9.47, 0.808], [5.566, 6.083, 0.315], [3.927, 8.294, 6.17], [1.317, 12.758, 0.555]], "Te": [[1.291, 4.541, 2.046], [8.889, 5.94, 5.478], [3.869, 6.719, 11.681], [10.491, 3.64, 2.115], [4.233, 10.696, 5.349], [0.745, 6.271, 9.625], [10.019, 5.61, 10.119], [1.81, 7.079, 5.585], [6.744, 12.803, 9.416]]}}, "structure_relaxed_by_dft": {"cubic_cell_side_angstrom": 13.102, "positions_angstrom": {"Ge": [[11.293, 0.395, 4.556], [5.168, 12.859, 11.376], [0.255, 8.389, 11.004], [11.185, 5.992, 8.18], [1.709, 10.945, 4.551], [12.743, 0.087, 8.108], [7.774, 1.896, 9.654], [3.336, 5.33, 3.077], [2.177, 0.302, 3.916], [9.89, 11.893, 12.835], [11.97, 4.972, 11.53], [8.338, 0.001, 1.255], [9.382, 1.264, 3.256], [11.279, 9.595, 9.992], [7.384, 3.576, 1.637], [4.0, 5.06, 9.857], [1.344, 12.851, 11.232], [9.738, 9.542, 12.004], [2.611, 4.828, 7.039], [12.299, 12.001, 10.28], [10.808, 4.451, 6.149], [3.051, 11.874, 7.853], [10.028, 6.686, 2.347], [11.693, 11.606, 1.48], [5.312, 1.782, 8.93], [12.583, 4.114, 3.695], [0.092, 1.634, 3.659]], "Sb": [[9.073, 2.464, 7.224], [8.988, 10.56, 4.91], [0.798, 7.166, 1.537], [11.691, 10.949, 4.084], [3.217, 11.148, 10.417], [4.19, 2.559, 11.271], [7.561, 2.624, 4.646], [1.387, 2.368, 10.773]], "Se": [[5.656, 8.012, 2.026], [9.707, 11.54, 7.311], [6.519, 11.502, 1.72], [6.39, 5.155, 8.975], [0.753, 10.558, 1.001], [5.88, 0.628, 4.611], [3.987, 3.822, 5.002], [7.74, 5.475, 0.052], [3.204, 0.353, 1.681], [5.584, 7.019, 5.653], [12.167, 7.407, 3.448], [0.578, 3.361, 6.721], [7.479, 1.765, 13.017], [11.982, 7.197, 12.866], [7.343, 9.093, 11.883], [4.833, 4.237, 1.407], [10.67, 0.407, 11.258], [4.188, 8.116, 8.718], [7.811, 8.61, 8.143], [12.666, 0.854, 1.28], [0.805, 11.282, 6.985], [9.305, 9.163, 1.943], [11.343, 8.284, 7.272]], "Si": [[6.101, 7.099, 7.896], [3.838, 1.514, 5.189], [9.253, 8.328, 6.334], [10.693, 0.459, 6.845], [3.464, 1.113, 7.486], [1.344, 1.821, 8.233], [7.201, 9.414, 1.037], [5.65, 6.215, 0.516], [3.788, 8.181, 6.468], [1.406, 12.712, 0.535]], "Te": [[1.211, 4.322, 1.549], [8.886, 6.181, 5.019], [4.0, 6.931, 11.941], [10.372, 3.496, 2.145], [4.287, 10.615, 5.86], [0.41, 6.08, 9.469], [9.705, 5.803, 10.277], [1.645, 7.142, 5.784], [6.727, 12.499, 9.191]]}}, "run_times": ["a learned potential's quench at 0.5 K/ps in LAMMPS, 4 melts to a run, 4 runs (400 atoms): 5,866 to 6,718 s each on 4 vCPUs (AMD EPYC).", "a learned potential's quench of 6 small cells in LAMMPS (77 atoms): 241 s on 4 vCPUs (AMD EPYC).", "r²SCAN-D3 relaxation, 6 runs (77 to 83 atoms): 53 to 199 s each on 16 vCPUs (AMD EPYC).", "r²SCAN-D3 single point, 6 runs (77 to 83 atoms): 8 to 15 s each on 16 vCPUs (AMD EPYC, Intel Xeon).", "HSE06 single point, 6 runs (77 to 83 atoms): 25 to 82 s each on 16 vCPUs (AMD EPYC, Intel Xeon)."]}